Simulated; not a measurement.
{"reaction": "Sc(CH3)Br2 + Al(CH3)3 → Sc(CH3)2Br + Al(CH3)2Br", "what": "Exchange of ligands in the gas: Br on Sc changes places with CH3 on the Al of Al(CH3)3.", "about": "One reaction of two uncharged molecules in the gas. The first is a precursor for atomic layer or chemical vapour deposition, a fragment of one or the product of its earlier exchanges, and the other a co-reactant, etchant, by-product or radical that it may meet. Such reactions run where doses overlap, and are only analogues of those on a surface. The reaction was listed by rule, so the same pair may react faster in another way, and its molecules may never have been made. Each is taken as a monomer, though some, such as BH3 and many of Al's, dimerise. Formulas show which atoms are joined, and no multiple bonds.", "method": {"program": "PySCF 2.15.1, in Gaussian basis sets with density fitting. Elements beyond Kr have scalar-relativistic core potentials, and lighter ones no relativity.", "search": "The learned potential OrbMol-v2 searched each molecule's shapes, conformers and spins. It sought the path from random guesses with the bonds half made, and by drawing the free molecules together, and followed each saddle down on both sides. Isomers of one complex are taken to interconvert freely.", "structures": "The lowest few forms of each molecule and the lowest path's saddles were relaxed in ωB97X-D3(BJ), in def2-TZVP with def2-SVP on C and H. So were that path's intermediates, and the reactants' complex and the deepest one where the potential binds them by over 34 kJ/mol, in one whole spin. That functional also gave the harmonic vibrations (by finite differences), the dipoles, the Mayer bond orders and the Hirshfeld charges, whose free atoms are spherical, spin-restricted Hartree–Fock ones.", "energies": "Single points on those structures in def2-TZVPD, with no counterpoise correction. ωB97M-V is the main method, and each molecule has the spin that is lowest in it. Open shells are unrestricted, and so is a singlet saddle, pair's complex or molecule with a partly filled d shell, where ωB97X-D3(BJ) finds that lower. Those states were tested for stability only in that functional, from which the others start. The d⁰ molecules of Cr, Ru and Os were tested too, unless a doubt says otherwise, but are taken as open shells only where all four functionals prefer that by 8 kJ/mol or more, since exact exchange favours it. Other singlet molecules are restricted and untested. r²SCAN has no exact exchange, and usually puts barriers too low. Spin–orbit coupling is left out, but for the levels of free O, OH and halogen atoms, which are from separate first-order PBE0 runs in our DFT code.", "CCSD(T)": "On restricted Hartree–Fock orbitals with a frozen core, in def2-TZVPP, plus MP2's change on going to def2-QZVPP. It isn't extrapolated to a complete basis. Transition metals' outer s and p shells, and the d shells of Ga to Br and In to I, are correlated in these valence bases with no counterpoise correction, which overbinds their saddles and complexes (by up to 26 kJ/mol, or 39%, in a few tests in MP2).", "thermal_terms": "Ideal gases at 1 bar, of rigid rotors with unscaled harmonic vibrations, each in one conformer. The entropy of modes under about 100 cm⁻¹ is damped by Grimme's formula. All the methods share these terms.", "rates": "Transition-state theory from the free reactants over each saddle, with Eckart's tunnelling. That is in series with their meeting, as hard spheres 5 Å across, and with the products' parting, by detailed balance with such a meeting (or for a single product, with its falling apart at kT/h). They're forward rates, in the limit of high pressure, with any complex in a steady state. An error of 10 kJ/mol changes one eightfold at 300 °C. The shared entropies' error can be tenfold too, and isn't in the spread."}, "known_errors": ["Against measurements on small molecules, ωB97M-V missed three of our five marks. Its reaction enthalpies are off by 7 kJ/mol on average (8%) in 27 cases with no transition metal, which passed, and by 20 (24%) in 14 with one, which missed. Its 16 rates of abstraction are off threefold on average, which passed. Its 12 other rates are off twentyfold, and their changes between like cases by 106%, which missed. The worst are its only two of transition metals: Ti(NMe2)4 with NH3 is ten million times too slow, for no known reason, and Fe(CO)4 with H2, which changes spin, 20,000 times too fast. Its 20 activation energies are off by 7 kJ/mol (42%), which missed. In that order CCSD(T), which lacks that Ti case, is off by 6%, 16%, elevenfold, eightfold and 21%. Four more cases have no calculated rate. Nearly all the rates are of silanes and germanes, and none is of Mo, W, Ru, Rh or Ir, nor of an exchange between centres, a silylation, an addition to an oxo or a transfer of O.", "In 47 random cases with a rate, most of them small, a separate search from other random starts gave one over ten times higher in 1 (2%), by 300,000 times, and over ten times lower in 2.", "DFT refines only the potential's lowest saddle for a stage, unless that fails. "], "molecules": {"Sc(CH3)Br2": {"spin": "singlet", "reacting_bonds": ["Sc–Br 2.44 Å, order 1.04"], "charges_e": ["Sc +0.67"], "dipole_D": 1.66, "symmetry_number": 2}, "Al(CH3)3": {"spin": "singlet", "reacting_bonds": ["Al–C 1.96 Å, order 1.05"], "dipole_D": 0.01, "symmetry_number": 6}, "Sc(CH3)2Br": {"spin": "singlet", "reacting_bonds": ["Sc–C 2.16 Å, order 1.04"], "charges_e": ["Sc +0.74"], "dipole_D": 2.09, "symmetry_number": 2}, "Al(CH3)2Br": {"spin": "singlet", "reacting_bonds": ["Al–Br 2.27 Å, order 1.12"], "charges_e": ["Al +0.55"], "dipole_D": 2.3, "symmetry_number": 2}}, "reaction_enthalpy_at_298_K_kJ_mol": {"ωB97M-V": 55.6, "PW6B95-D3(BJ)": 59.1, "PBE0-D3(BJ)": 57.8, "r²SCAN-D4": 60.4, "CCSD(T)": 59.0, "range": "4.8 kJ/mol, 8% of their mean size", "signs": "agree"}, "of_which_zero_point_kJ_mol": -3.5, "reaction_entropy_at_298_K_J_mol_K": 19.0, "ωB97M-V_reaction_free_energy_at_1_bar_kJ_mol": {"100 °C": 48.4, "200 °C": 46.4, "300 °C": 44.3, "400 °C": 42.1}, "paths": [{"whole_spin": "singlet", "tries": 64, "path": "The lowest found. A lower one may exist.", "stages": [{"no_barrier": "On the potential the free reactants can fall together into an intermediate with both the old and the new bonds with no barrier. ωB97X-D3(BJ) single points at 25 places on that approach, from +2 to -177 kJ/mol over those molecules in their lowest spins, show none over 4 kJ/mol, though one between two of them wouldn't show, and that functional and basis tend to bind more than ωB97M-V does."}, {"no_barrier": "On the potential the free products can fall together into an intermediate with both the old and the new bonds with no barrier. ωB97X-D3(BJ) single points at 23 places on that approach, from +2 to -239 kJ/mol over those molecules in their lowest spins, show none over 4 kJ/mol, though one between two of them wouldn't show, and that functional and basis tend to bind more than ωB97M-V does."}], "lowest_complexes_found": [{"what": "the reactants' complex", "enthalpy_over_the_free_reactants_at_298_K_kJ_mol": {"ωB97M-V": -161.9, "PW6B95-D3(BJ)": -168.3, "PBE0-D3(BJ)": -173.1, "r²SCAN-D4": -174.5, "range": "12.6 kJ/mol, 7% of their mean size", "signs": "agree"}, "entropy_at_298_K_J_mol_K": -211.8, "parting": ["Sc–Br 2.44 Å, order 1.09", "Al–C 2.12 Å, order 0.55"], "forming": ["Sc–C 2.22 Å, order 0.68", "Al–Br 4.54 Å, order 0.00"], "other_bonds_between_the_two": ["Sc–Al 2.78 Å, order 0.18", "C–Al 2.12 Å, order 0.55"], "charge_on_the_first_reactants_atoms_e": -0.02}, {"what": "an intermediate with both the old and the new bonds", "enthalpy_over_the_free_reactants_at_298_K_kJ_mol": {"ωB97M-V": -136.0, "PW6B95-D3(BJ)": -139.6, "PBE0-D3(BJ)": -142.2, "r²SCAN-D4": -141.9, "range": "6.2 kJ/mol, 4% of their mean size", "signs": "agree"}, "entropy_at_298_K_J_mol_K": -188.5, "parting": ["Sc–Br 2.55 Å, order 0.68", "Al–C 2.08 Å, order 0.66"], "forming": ["Sc–C 2.27 Å, order 0.56", "Al–Br 2.51 Å, order 0.47"], "charge_on_the_first_reactants_atoms_e": -0.03}]}], "rates": {"no_saddle": "The methods enter only by the reaction's free energy, so their agreement says nothing of the rate's error.", "°C": [100, 200, 300, 400], "log10_rate_constant_cm3_per_molecule_and_s": {"ωB97M-V": [-16.4, -14.7, -13.5, -12.7], "PW6B95-D3(BJ)": [-16.9, -15.0, -13.8, -13.0], "PBE0-D3(BJ)": [-16.7, -14.9, -13.7, -12.9], "r²SCAN-D4": [-17.0, -15.2, -14.0, -13.1], "CCSD(T)": [-16.8, -15.0, -13.8, -13.0], "range": [0.6, 0.5, 0.5, 0.4]}, "ωB97M-V_log10_chance_per_collision": [-6.8, -5.2, -4.1, -3.3], "ωB97M-V_limited_at_300_°C_by": "the products' parting, so this is only a ceiling, and the need to line up can make the real rate far lower"}, "doubts": ["Some of these results are doubtful; see the notes after them."], "notes_on_the_results": {"doubts": ["At 100 °C and 1 bar a complex's free energy in ωB97M-V is 83 kJ/mol under both the free reactants' and the products'. So once collisions have cooled it the pair can be held there, and the products may come far more slowly than this rate, which counts only free reactants."]}, "run_times": ["search over shapes, conformers and spins, with the learned potential OrbMol-v2, 4 runs (7 to 13 atoms): 18 to 27 s each on 4 vCPUs (AMD EPYC, Intel Xeon).", "ωB97X-D3(BJ) relaxations and vibrations, and single points in four functionals, in PySCF, 2 runs (7 to 10 atoms): 161 to 338 s each on 8 vCPUs (AMD EPYC, Intel Xeon).", "ωB97X-D3(BJ) relaxations and vibrations, and single points in four functionals, in PySCF, 2 runs (10 to 13 atoms): 243 to 320 s each on 4 vCPUs (AMD EPYC).", "search for a reaction's path, with the learned potential OrbMol-v2 (20 atoms): 462 s on 16 vCPUs (AMD EPYC).", "ωB97X-D3(BJ) single points along a path, in PySCF, 2 runs (20 atoms): 409 to 620 s each on 8 vCPUs (AMD EPYC).", "ωB97X-D3(BJ) relaxation of a complex, its vibrations, and single points in four functionals, in PySCF, 2 runs (20 atoms): 2,735 to 2,781 s each on 8 vCPUs (AMD EPYC).", "CCSD(T) in a triple-zeta basis, and MP2 in that and a quadruple-zeta one, in PySCF, 4 runs (7 to 13 atoms): 348 to 657 s each on 8 vCPUs (AMD EPYC)."]}